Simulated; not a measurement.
{"property": "wetting of a surface by a metal: the energies of its first pseudomorphic layers", "metal": "Nb", "substrate": "Ir(110)", "series": ["Whole layers on Ir(110), by the metal", "Whole layers of Nb, by the substrate"], "slab": "The slab was cut from the bulk crystal, and its lowest 3 atoms are held. Its cell has 11 atoms.", "method": "Plane-wave PAW DFT, with a dipole correction, a 18×13 k-mesh shifted off Γ and 0.15 eV of Gaussian smearing, from which the energies are extrapolated to none. r²SCAN+rVV10 (cutoff 570 eV) chose the structures. PBEsol (420 eV), rev-vdW-DF2 (420 eV) and RPBE (420 eV) relaxed those again wherever they give a value, with no wider search. Each of these has its own lattice constant. In the DFT code each final energy had a search for lower electronic states with collinear spins, which doesn't try every magnetic order. There is no spin–orbit, zero-point or thermal term, and no vibrations were calculated. The free atom is in each method's lowest state, which needn't be the real atom's.", "search": "Each layer has one atom in the face's smallest cell. It was relaxed from each deep hollow of the best stack so far. The stacks of two and three were also built whole on the clean slab, with each layer in either of its two deepest places, and relaxed. Each method then relaxed the best again from a shifted start with no symmetry, while the other places may be saddles. The buried layer began as the first, with its atom and the substrate's top one swapped. The face's smallest cell allows nothing with a longer period, such as a slightly denser or looser layer, a dislocation, a ripple, or an alloy or antiferromagnetic order within a layer, any of which could lie lower. The clean face is unreconstructed too, which favours wetting where the real one reconstructs.", "definitions": "A layer's energy is the best stack's with it less the best without it, for each atom, over the unstrained bulk metal. If the first is negative, a whole layer is lower than large islands on this bare surface, so the metal wets it in equilibrium. If it's positive, this pseudomorphic layer alone doesn't wet.", "known_errors": "This method missed our own mark against measurements. In r²SCAN+rVV10 the first layer's sign gave the observed growth in 29 of 35 pairs, and wrongly said 'wets' in 1 and 'does not wet' in 5, while guessing that metals alone are wetted gets 29. Most of the latter misses are cobalt's. Real growth needn't be in equilibrium, and no nitride or carbide was among those pairs. On twelve of their own faces, metals' layers, which should be zero, were within 0.04 eV of it (about 1% of their cohesive energies). The smallest cell can hold a layer that isn't stable. ", "doubts": ["Some of these results are doubtful; see the notes after them."], "layers'_energies_over_the_bulk_metal_eV": {"layer 1": {"r²SCAN+rVV10": -1.29, "PBEsol": -1.1, "rev-vdW-DF2": -1.06, "RPBE": -0.98}, "layer 2": {"r²SCAN+rVV10": 0.38, "PBEsol": 0.31, "rev-vdW-DF2": 0.29, "RPBE": 0.33}, "layer 3": {"r²SCAN+rVV10": 0.17, "PBEsol": 0.16, "rev-vdW-DF2": 0.14, "RPBE": 0.17}}, "agreement_on_the_sign": {"layer 1": "all 4 methods agree", "layer 2": "all 4 methods agree", "layer 3": "all 4 methods agree"}, "first_layer's_change_of_the_surface_energy_J_per_m2": {"r²SCAN+rVV10": -1.99, "PBEsol": -1.71, "rev-vdW-DF2": -1.62, "RPBE": -1.46}, "first_layer's_binding_against_free_atoms_eV": {"r²SCAN+rVV10": 8.05, "PBEsol": 8.81, "rev-vdW-DF2": 8.41, "RPBE": 7.36}, "first_layer_buried_under_the_substrate's_top_layer_over_lying_on_it_eV": {"r²SCAN+rVV10": -0.35, "PBEsol": -0.39, "rev-vdW-DF2": -0.49, "RPBE": -0.51}, "free_atom's_unpaired_electrons": {"r²SCAN+rVV10": 5.0, "PBEsol": 5.0, "rev-vdW-DF2": 5.0, "RPBE": 5.0}, "bulk_metal_cohesive_energy_eV": {"r²SCAN+rVV10": 6.76, "PBEsol": 7.7, "rev-vdW-DF2": 7.34, "RPBE": 6.39}, "in_r²SCAN+rVV10": {"surface_cell_ang": [[2.711, 0.0], [0.0, 3.834]], "bulk_metal": "bcc, with a = 3.294 Å", "principal_strains_of_the_layers_percent": {"against fcc (110) at the same volume per atom": [-7.6, -7.6]}, "clean_slab": {"work_function_eV": 4.93}, "with 1 layer": {"neighbours_beneath_from_the_first_layer_up": ["4 Ir at 2.69 Å and 1 Ir at 2.70 Å, and straight above Ir at a depth of 2.70 Å"], "bader_charges_from_the_first_layer_up_e": [0.94], "Hirshfeld_moments_from_the_first_layer_up_muB": [0.73], "top_layer's_d_band_centre_within_-10_to_8_eV_of_the_Fermi_level_eV": 0.34, "work_function_eV": 3.9, "atoms_ang": ["Ir 0.000 0.000 2.000", "Ir 1.356 1.917 3.356", "Ir 0.000 0.000 4.711", "Ir 1.356 1.917 6.075", "Ir 0.000 0.000 7.391", "Ir 1.356 1.917 8.762", "Ir 0.000 0.000 10.110", "Ir 1.356 1.917 11.462", "Ir 0.000 0.000 12.843", "Ir 1.356 1.917 14.211", "Ir 0.000 0.000 15.599", "Nb 1.356 1.917 16.912"]}, "with 2 layers": {"neighbours_beneath_from_the_first_layer_up": ["4 Ir at 2.74 Å and 1 Ir at 2.78 Å, and straight above Ir at a depth of 2.78 Å", "4 Nb at 2.91 Å and 1 Ir at 3.13 Å, and straight above Ir at a depth of 3.13 Å"], "bader_charges_from_the_first_layer_up_e": [0.76, 0.08], "Hirshfeld_moments_from_the_first_layer_up_muB": [0.03, -0.27], "top_layer's_d_band_centre_within_-10_to_8_eV_of_the_Fermi_level_eV": 0.79, "work_function_eV": 3.82, "atoms_ang": ["Ir 0.000 0.000 2.000", "Ir 1.356 1.917 3.356", "Ir 0.000 0.000 4.711", "Ir 1.356 1.917 6.077", "Ir 0.000 0.000 7.388", "Ir 1.356 1.917 8.770", "Ir 0.000 0.000 10.114", "Ir 1.356 1.917 11.454", "Ir 0.000 0.000 12.853", "Ir 1.356 1.917 14.199", "Ir 0.000 0.000 15.566", "Nb 1.356 1.917 16.980", "Nb 2.711 3.834 18.694"]}, "with 3 layers": {"neighbours_beneath_from_the_first_layer_up": ["4 Ir at 2.72 Å and 1 Ir at 2.77 Å, and straight above Ir at a depth of 2.77 Å", "4 Nb at 2.93 Å and 1 Ir at 3.14 Å, and straight above Ir at a depth of 3.14 Å", "4 Nb at 2.86 Å, and straight above Nb at a depth of 3.40 Å"], "bader_charges_from_the_first_layer_up_e": [0.85, 0.02, 0.02], "Hirshfeld_moments_from_the_first_layer_up_muB": [-0.01, -0.03, -0.48], "top_layer's_d_band_centre_within_-10_to_8_eV_of_the_Fermi_level_eV": 0.76, "work_function_eV": 3.97, "atoms_ang": ["Ir 0.000 0.000 2.000", "Ir 1.356 1.917 3.356", "Ir 0.000 0.000 4.711", "Ir 1.355 1.917 6.076", "Ir 0.000 0.000 7.388", "Ir 1.355 1.917 8.767", "Ir 0.000 0.000 10.111", "Ir 1.355 1.917 11.453", "Ir 0.000 0.000 12.848", "Ir 1.356 1.917 14.196", "Ir 0.000 0.000 15.584", "Nb 1.356 1.917 16.964", "Nb 2.711 3.834 18.722", "Nb 4.066 5.751 20.361"]}, "with the buried layer": {"top_atoms_ang": ["Ir 0.000 0.000 12.846", "Ir 1.356 1.917 14.179", "Nb 0.000 0.000 15.654", "Ir 1.356 1.917 16.947"]}}, "notes_on_the_results": {"doubts": ["The program questioned the state or energy of the free atom in PBEsol (fractionally_occupied_shell) and the free atom in rev-vdW-DF2 (fractionally_occupied_shell)."]}, "run_times": ["r²SCAN+rVV10 relaxation of a bulk metal in the DFT code, 2 runs (1 atoms): 12 to 14 s each on 8 vCPUs (AMD EPYC).", "r²SCAN+rVV10 relaxation of a clean slab (11 atoms): 221 s on 16 vCPUs (AMD EPYC).", "r²SCAN+rVV10 relaxation of whole layers, with the search for lower states, in the DFT code, 16 runs (12 to 14 atoms): 312 to 5,525 s each on 8 vCPUs (AMD EPYC, Intel Xeon).", "r²SCAN+rVV10 relaxation of whole layers from a shifted start, with no symmetry, in the DFT code, 5 runs (12 to 14 atoms): 114 to 1,159 s each on 8 vCPUs (AMD EPYC, Intel Xeon).", "PBEsol relaxation of a bulk metal in the DFT code, 2 runs (1 atoms): 8 s each on 8 vCPUs (AMD EPYC).", "PBEsol relaxation of a clean slab (11 atoms): 13 s on 16 vCPUs (AMD EPYC).", "PBEsol relaxation of whole layers, with the search for lower states, in the DFT code, 5 runs (12 to 14 atoms): 89 to 378 s each on 8 vCPUs (AMD EPYC).", "PBEsol relaxation of whole layers from a shifted start, with no symmetry, in the DFT code, 4 runs (12 to 14 atoms): 62 to 221 s each on 8 vCPUs (AMD EPYC, Intel Xeon).", "rev-vdW-DF2 relaxation of a bulk metal in the DFT code, 2 runs (1 atoms): 7 to 9 s each on 8 vCPUs (AMD EPYC).", "rev-vdW-DF2 relaxation of a clean slab (11 atoms): 15 s on 16 vCPUs (AMD EPYC).", "rev-vdW-DF2 relaxation of whole layers, with the search for lower states, in the DFT code, 5 runs (12 to 14 atoms): 124 to 405 s each on 8 vCPUs (AMD EPYC, Intel Xeon).", "rev-vdW-DF2 relaxation of whole layers from a shifted start, with no symmetry, in the DFT code, 4 runs (12 to 14 atoms): 61 to 260 s each on 8 vCPUs (AMD EPYC, Intel Xeon).", "RPBE relaxation of a bulk metal in the DFT code, 2 runs (1 atoms): 8 to 9 s each on 8 vCPUs (AMD EPYC).", "RPBE relaxation of a clean slab (11 atoms): 15 s on 16 vCPUs (AMD EPYC).", "RPBE relaxation of whole layers, with the search for lower states, in the DFT code, 4 runs (12 to 14 atoms): 146 to 404 s each on 8 vCPUs (AMD EPYC).", "RPBE relaxation of whole layers from a shifted start, with no symmetry, in the DFT code, 4 runs (12 to 14 atoms): 71 to 621 s each on 8 vCPUs (AMD EPYC).", "r²SCAN+rVV10 relaxation of whole layers, with the search for lower states, in the DFT code, 2 runs (14 atoms): 1,452 to 1,598 s each on 16 vCPUs (AMD EPYC).", "r²SCAN+rVV10 single point of a clean slab, with the search for lower states, in the DFT code (11 atoms): 200 s on 16 vCPUs (AMD EPYC).", "r²SCAN+rVV10 states of a free atom in the DFT code (1 atoms): 95 s on 8 vCPUs (AMD EPYC).", "PBEsol single point of a clean slab, with the search for lower states, in the DFT code (11 atoms): 48 s on 16 vCPUs (AMD EPYC).", "PBEsol states of a free atom in the DFT code (1 atoms): 28 s on 8 vCPUs (AMD EPYC).", "rev-vdW-DF2 single point of a clean slab, with the search for lower states, in the DFT code (11 atoms): 61 s on 16 vCPUs (AMD EPYC).", "rev-vdW-DF2 states of a free atom in the DFT code (1 atoms): 267 s on 8 vCPUs (AMD EPYC).", "RPBE single point of a clean slab, with the search for lower states, in the DFT code (11 atoms): 53 s on 16 vCPUs (AMD EPYC).", "RPBE states of a free atom in the DFT code (1 atoms): 17 s on 8 vCPUs (AMD EPYC)."]}